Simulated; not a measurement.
{"material": "F-43m AlSb(110) on P4₂/mmc PtS(100)", "family": "junctions of semiconductors and insulators", "design": {"substrate": "PtS", "film": "AlSb", "fit": 1}, "method": "One abrupt interface between two stoichiometric slabs in vacuum, at 0 K, with the film strained to the substrate. Indices are on the axes of each space group's standard setting. Each crystal was relaxed beforehand in r²SCAN+rVV10 in VASP. The learned potential PET-MAD ranked its faces and endings, and with D3 chose the arrangement, and but for magnetic metals and some other magnets set the film's thinning and inner displacements and each slab's far face, which DFT holds as they are. r²SCAN+rVV10 in our DFT code (PAW, 480 eV, dipole correction) relaxed up to 6 Å on each side of the interface, and the same atoms of each slab alone, for up to three pairs of endings. The values are those of the pair with the highest work of separation less the cost of its two cuts, which is the potential's less what the bare slabs gain in DFT. Band edges are those of the unstrained bulk crystals in HSE06, plus any spin–orbit shift from r²SCAN in VASP, lined up by the atoms' potentials in each slab's middle, and followed to the interface along any field there.", "check_against_measurements": {"summary": "The valence offsets were compared with published measurements on 103 pairs, whatever face was measured, and the conduction offsets on 40, many of them derived from measured gaps. They were 0.91 and 0.93 eV off (root mean square). Half of the valence offsets were within 0.38 eV, but 19 missed by over 1 eV, and the worst by 3.9 eV. Sorted afterwards, those with a face that is said to be made neutral by a partly filled plane, or with a warning of a field, did no better than predicting no change, and those with a gap of over 6 eV were about 1.2 eV off. The work and the dipole are unchecked. About a fifth of the library was added after this comparison: most of its magnets, ordered alloys and semimetals, every crystal of over 24 atoms, and those with Pr, Nd or a noble gas.", "properties": {"valence offset": {"bar": "missed, with a mean error in a change of 0.92 eV, against a bar of 0.35 and 1.76 for predicting no change", "least_change_taken_as_resolved": "0.95 eV"}, "conduction offset": {"bar": "missed, with a mean error in a change of 0.70 eV, against a bar of 0.35 and 1.42 for predicting no change", "least_change_taken_as_resolved": "0.95 eV"}}}, "known_limit": "Our DFT code often warns that a k-mesh, which is shifted off Γ, lacks the crystal's symmetry. For 107 bulk crystals with that warning, the HSE06 gaps were within 0.1 eV of VASP's. Its effect on the slabs is untested.", "warnings": ["Nothing tests how far the two crystals would react in time, or whether this interface could be grown. Other faces, endings or oxygen contents can give very different values."], "caution": "Some of these results are doubtful; see the notes after them.", "substrate": {"formula": "PtS", "space_group": "P4_2/mmc", "lattice_lengths_A": [3.476, 3.476, 6.121], "face": "(100)", "cells_in_the_ending": 2, "outer_planes_before_relaxing": "Pt, Pt₂S₄ at 1.7 Å", "on_the_relaxed_bare_face": "each element's outermost atom lies at a depth of 0.0 Å for Pt and 1.4 Å for S", "hse06_gap_eV": 1.57, "r2scan_rvv10_gap_without_spin_orbit_coupling_eV": 0.8, "spin_orbit_coupling_included": true, "bare_ionisation_energy_eV": 5.66, "bare_electron_affinity_eV": 4.09}, "film": {"formula": "AlSb", "space_group": "F-43m", "lattice_lengths_A": [6.165, 6.165, 6.165], "face": "(110)", "cells_in_the_ending": 1, "outer_planes_before_relaxing": "AlSb, AlSb at 2.2 Å", "on_the_relaxed_bare_face": "each element's outermost atom lies at a depth of 0.0 Å for Sb and 0.8 Å for Al", "note": "The lattice lengths are the unstrained crystal's, and the bare levels the strained film's.", "hse06_gap_eV": 1.55, "r2scan_rvv10_gap_without_spin_orbit_coupling_eV": 1.45, "spin_orbit_coupling_included": true, "bare_ionisation_energy_eV": 4.95, "bare_electron_affinity_eV": 3.4}, "fit": "5 cells of AlSb(110) on 6 of PtS(100), with [1-11] along [010], in 127.7 Å² and 278 atoms; the film is strained by −2.3% and −2.7% in the plane and +1.9% along its normal", "values": {"valence_offset_eV": 0.63, "conduction_offset_eV": 0.61, "work_of_separation_J_per_m2": 1.5, "shortest_distance_across_A": 2.31, "interface_dipole_eV": -0.08, "alignment": "staggered (type II), with the lower conduction edge in PtS and the higher valence edge in AlSb"}, "standard_errors": {"valence_offset_eV": 0.06, "conduction_offset_eV": 0.06, "interface_dipole_eV": 0.06}, "definitions": {"valence_offset_eV": "The film's valence edge less the substrate's.", "conduction_offset_eV": "The film's conduction edge less the substrate's.", "work_of_separation_J_per_m2": "The energy to part the interface into two relaxed slabs, with the film still strained.", "shortest_distance_across_A": "The shortest distance between an atom of the substrate and one of the film.", "interface_dipole_eV": "How far joining raises the film's levels against the substrate's, from where a common vacuum level puts them.", "standard_errors": "Rough allowances for tied endings, a field in a slab, charge in r²SCAN's bands or a semimetal's gap on the k-mesh. They aren't statistical, and leave out the method's own error."}, "search": ["the learned potential PET-MAD, with D3's dispersion, relaxed 32 placings of 2 pairs of endings, and has a work of separation of 1.51 J/m² for this one", "PtS(100) is made neutral by a partly filled outer plane, and ends, before relaxing and in 2 cells of its face, in Pt, Pt₂S₄ at 1.7 Å", "AlSb ends, before relaxing and in one cell of its face, in AlSb, AlSb at 2.2 Å"], "other_endings": ["in the same DFT with PtS ending in PtS₂, Pt₂ at 1.7 Å, which ranks 0.48 J/m² behind: valence offset +0.24 eV, conduction offset +0.23 eV, dipole −1.08 eV and work of separation 1.00 J/m², with a bare ionisation energy of 6.27 eV for PtS and Al–S nearest across (its joined cell's furthest atom, of Al, moved 1.62 Å; less sure, for a rearranged joined cell)"], "bonding": "shortest distance across 2.31 Å (Al–S, the film's atom first); contacts within 1.17 times their covalent radii and 0.7 Å of both atoms' shortest: Al–S 1.6 per nm² at 2.31–2.41 Å, Al–Pt 6.3 per nm² at 2.40–2.87 Å, Sb–Pt 4.7 per nm² at 2.61–3.13 Å", "structure": {"cell_A": [[-10.429, 0.0, 0.0], [-3.476, -12.243, 0.0], [0.0, 0.0, 60.48]], "symbols": "Pt Pt S S Pt S S Pt Pt Pt S S Pt S S Pt Pt Pt S S Pt S S Pt Pt Pt S S Pt S S Pt Pt Pt S S Pt S S Pt Pt Pt S S Pt S S Pt Pt Pt S S Pt S S Pt Pt Pt S S Pt S S Pt Pt Pt S S Pt S S Pt Pt Pt S S Pt S S Pt Pt Pt S S Pt S S Pt Pt Pt S S Pt S S Pt Pt Pt S S Pt S S Pt Pt Pt S S Pt S S Pt Pt Pt S S Pt S S Pt Pt Pt S S Pt S S Pt Pt Pt S S Pt S S Pt Pt Pt S S Pt S S Pt Pt Pt S S Pt S S Pt Pt Pt S S Pt S S Pt Pt Pt S S Pt S S Pt Al Sb Al Sb Al Sb Al Sb Al Sb Al Sb Al Sb Al Sb Al Sb Al Sb Al Sb Al Sb Al Sb Al Sb Al Sb Al Sb Al Sb Al Sb Al Sb Al Sb Al Sb Al Sb Al Sb Al Sb Al Sb Al Sb Al Sb Al Sb Al Sb Al Sb Al Sb Al Sb Al Sb Al Sb Al Sb Al Sb Al Sb Al Sb Al Sb Al Sb Al Sb Al Sb Al Sb Al Sb Al Sb Al Sb Al Sb Al Sb Al Sb Al Sb Al Sb Al Sb Al Sb Al Sb Al Sb", "substrate_atoms": 168, "positions_from_the_learned_potential_A": [[-10.49, -3.06, 6.53], [-8.7, -12.24, 8.1], [-10.43, -1.48, 8.1], [-10.44, -4.65, 8.1], [-8.7, -6.14, 8.1], [-10.44, -7.66, 7.94], [-10.44, -10.72, 7.94], [-10.43, -3.06, 9.77], [-10.43, -9.19, 9.67], [-8.69, -12.23, 11.46], [-10.43, -1.51, 11.48], [-10.43, -4.61, 11.48], [-8.69, -6.13, 11.46], [-10.43, -7.66, 11.43], [-10.43, -10.7, 11.43], [-10.43, -3.06, 13.18], [-10.43, -9.18, 13.18], [-5.21, 0.0, 14.92], [-10.43, -1.53, 14.92], [-10.43, -4.59, 14.92], [-8.69, -6.12, 14.92], [-10.43, -7.65, 14.92], [-10.43, -10.71, 14.92], [-10.43, -3.06, 16.66], [-10.43, -9.18, 16.66], [-5.21, 0.0, 18.39], [-10.43, -1.53, 18.39], [-10.43, -4.59, 18.39], [-8.69, -6.12, 18.39], [-10.43, -7.65, 18.39], [-10.43, -10.71, 18.39], [-10.43, -3.06, 20.13], [-10.43, -9.18, 20.13], [-5.21, 0.0, 21.87], [-10.43, -1.53, 21.87], [-10.43, -4.59, 21.87], [-8.69, -6.12, 21.87], [-10.43, -7.65, 21.87], [-10.43, -10.71, 21.87], [-10.43, -3.06, 23.61], [-10.43, -9.18, 23.61], [-5.17, -0.04, 25.41], [-10.39, -1.54, 25.36], [-10.46, -4.58, 25.35], [-8.72, -6.1, 25.39], [-10.45, -7.63, 25.32], [-10.38, -10.74, 25.31], [-10.45, -3.07, 27.1], [-10.38, -9.2, 27.0], [-5.17, -0.15, 28.83], [-10.3, -1.56, 28.86], [-10.57, -4.59, 28.82], [-8.8, -6.11, 28.86], [-10.51, -7.65, 28.72], [-10.33, -10.79, 28.66], [-10.94, -9.18, 30.4], [-7.01, -3.06, 6.53], [-5.22, -12.24, 8.1], [-6.96, -1.48, 8.1], [-6.96, -4.65, 8.1], [-5.22, -6.14, 8.1], [-6.96, -7.66, 7.94], [-6.96, -10.72, 7.94], [-6.95, -3.06, 9.77], [-6.96, -9.19, 9.67], [-5.21, -12.23, 11.46], [-6.95, -1.51, 11.48], [-6.95, -4.61, 11.48], [-5.21, -6.13, 11.46], [-6.95, -7.66, 11.43], [-6.95, -10.7, 11.43], [-6.95, -3.06, 13.18], [-6.95, -9.18, 13.18], [-1.74, 0.0, 14.92], [-6.95, -1.53, 14.92], [-6.95, -4.59, 14.92], [-5.21, -6.12, 14.92], [-6.95, -7.65, 14.92], [-6.95, -10.71, 14.92], [-6.95, -3.06, 16.66], [-6.95, -9.18, 16.66], [-1.74, 0.0, 18.39], [-6.95, -1.53, 18.39], [-6.95, -4.59, 18.39], [-5.21, -6.12, 18.39], [-6.95, -7.65, 18.39], [-6.95, -10.71, 18.39], [-6.95, -3.06, 20.13], [-6.95, -9.18, 20.13], [-1.74, 0.0, 21.87], [-6.95, -1.53, 21.87], [-6.95, -4.59, 21.87], [-5.21, -6.12, 21.87], [-6.95, -7.65, 21.87], [-6.95, -10.71, 21.87], [-6.95, -3.06, 23.61], [-6.95, -9.18, 23.61], [-1.7, -0.03, 25.36], [-6.92, -1.55, 25.38], [-6.98, -4.56, 25.39], [-5.25, -6.1, 25.36], [-6.98, -7.63, 25.32], [-6.92, -10.75, 25.3], [-6.95, -3.04, 27.16], [-7.01, -9.2, 27.0], [-1.68, -0.07, 28.73], [-6.96, -1.61, 28.98], [-7.04, -4.55, 28.87], [-5.34, -6.09, 28.68], [-7.05, -7.67, 28.74], [-6.93, -10.85, 28.6], [-6.5, -9.44, 30.38], [-3.53, -3.06, 6.53], [-12.17, -12.24, 8.1], [-3.48, -1.48, 8.1], [-3.48, -4.65, 8.1], [-1.74, -6.14, 8.1], [-3.48, -7.66, 7.94], [-3.48, -10.72, 7.94], [-3.48, -3.06, 9.77], [-3.48, -9.19, 9.67], [-12.17, -12.23, 11.46], [-3.47, -1.51, 11.48], [-3.48, -4.61, 11.48], [-12.17, -6.13, 11.46], [-3.47, -7.66, 11.43], [-3.48, -10.7, 11.43], [-3.48, -3.06, 13.18], [-3.48, -9.18, 13.18], [-8.69, 0.0, 14.92], [-3.48, -1.53, 14.92], [-3.48, -4.59, 14.92], [-1.74, -6.12, 14.92], [-3.48, -7.65, 14.92], [-3.48, -10.71, 14.92], [-3.48, -3.06, 16.66], [-3.48, -9.18, 16.66], [-8.69, 0.0, 18.39], [-3.48, -1.53, 18.39], [-3.48, -4.59, 18.39], [-1.74, -6.12, 18.39], [-3.48, -7.65, 18.39], [-3.48, -10.71, 18.39], [-3.48, -3.06, 20.13], [-3.48, -9.18, 20.13], [-8.69, 0.0, 21.87], [-3.48, -1.53, 21.87], [-3.48, -4.59, 21.87], [-1.74, -6.12, 21.87], [-3.48, -7.65, 21.87], [-3.48, -10.71, 21.87], [-3.48, -3.06, 23.61], [-3.48, -9.18, 23.61], [-8.65, -0.02, 25.37], [-3.43, -1.58, 25.41], [-3.51, -4.58, 25.37], [-1.77, -6.11, 25.34], [-3.51, -7.62, 25.28], [-3.44, -10.74, 25.29], [-3.44, -3.12, 27.19], [-3.5, -9.17, 26.96], [-8.61, -0.02, 28.76], [-3.35, -1.65, 28.94], [-3.58, -4.61, 28.98], [-1.87, -6.15, 28.85], [-3.64, -7.61, 28.64], [-3.44, -10.75, 28.63], [-3.58, -9.2, 30.43], [-3.04, -0.66, 53.1], [-2.03, -2.92, 53.95], [-2.72, -3.89, 51.56], [-5.37, -3.95, 51.38], [-2.76, -0.27, 49.2], [-1.91, -2.76, 49.25], [-2.74, -3.92, 47.01], [-5.37, -3.96, 47.01], [-2.74, -0.25, 44.79], [-1.89, -2.73, 44.79], [-2.74, -3.92, 42.56], [-5.37, -3.96, 42.56], [-2.74, -0.25, 40.34], [-1.89, -2.73, 40.34], [-2.74, -3.92, 38.12], [-5.37, -3.96, 38.12], [-2.85, -0.34, 35.99], [-1.9, -2.77, 35.91], [-2.81, -3.71, 33.6], [-5.41, -3.97, 33.4], [-6.04, -11.64, 31.45], [-2.1, -2.17, 31.52], [-6.52, -5.56, 53.1], [-5.5, -7.81, 53.95], [-6.2, -8.79, 51.56], [-8.84, -8.85, 51.38], [-6.23, -5.16, 49.2], [-5.39, -7.66, 49.25], [-6.22, -8.82, 47.01], [-8.85, -8.85, 47.01], [-6.22, -5.14, 44.79], [-5.37, -7.63, 44.79], [-6.22, -8.82, 42.56], [-8.85, -8.85, 42.56], [-6.22, -5.14, 40.34], [-5.37, -7.63, 40.34], [-6.22, -8.82, 38.12], [-8.85, -8.85, 38.12], [-6.2, -5.01, 35.79], [-5.25, -7.43, 36.13], [-6.14, -8.82, 34.16], [-8.76, -8.78, 33.86], [-6.08, -5.36, 31.1], [-5.22, -7.8, 31.94], [-9.99, -10.46, 53.1], [-5.5, -0.47, 53.95], [-6.2, -1.44, 51.56], [-8.84, -1.5, 51.38], [-9.71, -10.06, 49.2], [-5.39, -0.31, 49.25], [-6.22, -1.47, 47.01], [-8.85, -1.51, 47.01], [-9.69, -10.04, 44.79], [-5.37, -0.28, 44.79], [-6.22, -1.47, 42.56], [-8.85, -1.51, 42.56], [-9.69, -10.04, 40.34], [-5.37, -0.28, 40.34], [-6.22, -1.47, 38.12], [-8.85, -1.51, 38.12], [-9.66, -10.12, 35.94], [-5.49, -0.4, 35.78], [-6.42, -1.54, 33.47], [-9.07, -1.84, 33.41], [-8.76, -9.66, 31.37], [-5.2, -0.05, 31.57], [-9.99, -3.11, 53.1], [-8.98, -5.37, 53.95], [-9.68, -6.34, 51.56], [-1.89, -6.4, 51.38], [-9.71, -2.72, 49.2], [-8.87, -5.21, 49.25], [-9.69, -6.37, 47.01], [-1.89, -6.41, 47.01], [-9.69, -2.69, 44.79], [-8.85, -5.18, 44.79], [-9.69, -6.37, 42.56], [-1.89, -6.41, 42.56], [-9.69, -2.69, 40.34], [-8.85, -5.18, 40.34], [-9.69, -6.37, 38.12], [-1.89, -6.41, 38.12], [-9.68, -2.68, 35.86], [-8.82, -5.16, 35.94], [-9.67, -6.33, 33.73], [-1.87, -6.2, 33.56], [-10.23, -3.12, 30.67], [-8.72, -5.22, 31.51], [-3.04, -8.01, 53.1], [-12.46, -10.26, 53.95], [-13.15, -11.24, 51.56], [-5.37, -11.29, 51.38], [-2.76, -7.61, 49.2], [-12.34, -10.1, 49.25], [-13.17, -11.26, 47.01], [-5.37, -11.3, 47.01], [-2.74, -7.59, 44.79], [-12.32, -10.08, 44.79], [-13.17, -11.26, 42.56], [-5.37, -11.3, 42.56], [-2.74, -7.59, 40.34], [-12.32, -10.08, 40.34], [-13.17, -11.26, 38.12], [-5.37, -11.3, 38.12], [-2.66, -7.51, 35.81], [-12.27, -10.03, 35.95], [-13.15, -11.57, 34.01], [-5.31, -11.28, 33.97], [-12.44, -7.47, 31.22], [-12.41, -10.93, 31.54]], "relaxed_positions_A": [[-10.49, -3.06, 6.53], [-8.7, -12.24, 8.1], [-10.43, -1.48, 8.1], [-10.44, -4.65, 8.1], [-8.7, -6.14, 8.1], [-10.44, -7.66, 7.94], [-10.44, -10.72, 7.94], [-10.43, -3.06, 9.77], [-10.43, -9.19, 9.67], [-8.69, -12.23, 11.46], [-10.43, -1.51, 11.48], [-10.43, -4.61, 11.48], [-8.69, -6.13, 11.46], [-10.43, -7.66, 11.43], [-10.43, -10.7, 11.43], [-10.43, -3.06, 13.18], [-10.43, -9.18, 13.18], [-5.21, 0.0, 14.92], [-10.43, -1.53, 14.92], [-10.43, -4.59, 14.92], [-8.69, -6.12, 14.92], [-10.43, -7.65, 14.92], [-10.43, -10.71, 14.92], [-10.43, -3.06, 16.66], [-10.43, -9.18, 16.66], [-5.21, 0.0, 18.39], [-10.43, -1.53, 18.39], [-10.43, -4.59, 18.39], [-8.69, -6.12, 18.39], [-10.43, -7.65, 18.39], [-10.43, -10.71, 18.39], [-10.43, -3.06, 20.13], [-10.43, -9.18, 20.13], [-5.21, 0.0, 21.87], [-10.43, -1.53, 21.87], [-10.43, -4.59, 21.87], [-8.69, -6.12, 21.87], [-10.43, -7.65, 21.87], [-10.43, -10.71, 21.87], [-10.43, -3.06, 23.61], [-10.43, -9.18, 23.61], [-5.19, -0.03, 25.36], [-10.4, -1.54, 25.35], [-10.47, -4.6, 25.33], [-8.73, -6.12, 25.36], [-10.46, -7.65, 25.34], [-10.4, -10.74, 25.32], [-10.52, -3.09, 27.07], [-10.43, -9.21, 27.05], [-5.2, -0.12, 28.77], [-10.34, -1.59, 28.8], [-10.59, -4.66, 28.73], [-8.81, -6.15, 28.71], [-10.51, -7.69, 28.76], [-10.4, -10.79, 28.72], [-11.0, -9.17, 30.51], [-7.01, -3.06, 6.53], [-5.22, -12.24, 8.1], [-6.96, -1.48, 8.1], [-6.96, -4.65, 8.1], [-5.22, -6.14, 8.1], [-6.96, -7.66, 7.94], [-6.96, -10.72, 7.94], [-6.95, -3.06, 9.77], [-6.96, -9.19, 9.67], [-5.21, -12.23, 11.46], [-6.95, -1.51, 11.48], [-6.95, -4.61, 11.48], [-5.21, -6.13, 11.46], [-6.95, -7.66, 11.43], [-6.95, -10.7, 11.43], [-6.95, -3.06, 13.18], [-6.95, -9.18, 13.18], [-1.74, 0.0, 14.92], [-6.95, -1.53, 14.92], [-6.95, -4.59, 14.92], [-5.21, -6.12, 14.92], [-6.95, -7.65, 14.92], [-6.95, -10.71, 14.92], [-6.95, -3.06, 16.66], [-6.95, -9.18, 16.66], [-1.74, 0.0, 18.39], [-6.95, -1.53, 18.39], [-6.95, -4.59, 18.39], [-5.21, -6.12, 18.39], [-6.95, -7.65, 18.39], [-6.95, -10.71, 18.39], [-6.95, -3.06, 20.13], [-6.95, -9.18, 20.13], [-1.74, 0.0, 21.87], [-6.95, -1.53, 21.87], [-6.95, -4.59, 21.87], [-5.21, -6.12, 21.87], [-6.95, -7.65, 21.87], [-6.95, -10.71, 21.87], [-6.95, -3.06, 23.61], [-6.95, -9.18, 23.61], [-1.71, -0.02, 25.34], [-6.93, -1.55, 25.37], [-6.98, -4.58, 25.37], [-5.25, -6.12, 25.35], [-6.99, -7.65, 25.34], [-6.93, -10.74, 25.32], [-6.93, -3.06, 27.14], [-6.98, -9.21, 27.05], [-1.73, -0.06, 28.79], [-6.98, -1.6, 28.92], [-7.08, -4.58, 28.81], [-5.37, -6.11, 28.69], [-7.09, -7.69, 28.78], [-6.96, -10.82, 28.67], [-6.46, -9.46, 30.49], [-3.53, -3.06, 6.53], [-12.17, -12.24, 8.1], [-3.48, -1.48, 8.1], [-3.48, -4.65, 8.1], [-1.74, -6.14, 8.1], [-3.48, -7.66, 7.94], [-3.48, -10.72, 7.94], [-3.48, -3.06, 9.77], [-3.48, -9.19, 9.67], [-12.17, -12.23, 11.46], [-3.47, -1.51, 11.48], [-3.48, -4.61, 11.48], [-12.17, -6.13, 11.46], [-3.47, -7.66, 11.43], [-3.48, -10.7, 11.43], [-3.48, -3.06, 13.18], [-3.48, -9.18, 13.18], [-8.69, 0.0, 14.92], [-3.48, -1.53, 14.92], [-3.48, -4.59, 14.92], [-1.74, -6.12, 14.92], [-3.48, -7.65, 14.92], [-3.48, -10.71, 14.92], [-3.48, -3.06, 16.66], [-3.48, -9.18, 16.66], [-8.69, 0.0, 18.39], [-3.48, -1.53, 18.39], [-3.48, -4.59, 18.39], [-1.74, -6.12, 18.39], [-3.48, -7.65, 18.39], [-3.48, -10.71, 18.39], [-3.48, -3.06, 20.13], [-3.48, -9.18, 20.13], [-8.69, 0.0, 21.87], [-3.48, -1.53, 21.87], [-3.48, -4.59, 21.87], [-1.74, -6.12, 21.87], [-3.48, -7.65, 21.87], [-3.48, -10.71, 21.87], [-3.48, -3.06, 23.61], [-3.48, -9.18, 23.61], [-8.66, -0.01, 25.35], [-3.45, -1.57, 25.41], [-3.5, -4.59, 25.37], [-1.78, -6.13, 25.33], [-3.52, -7.64, 25.32], [-3.46, -10.74, 25.31], [-3.46, -3.1, 27.18], [-3.53, -9.19, 27.01], [-8.64, -0.05, 28.59], [-3.42, -1.64, 28.95], [-3.6, -4.62, 28.95], [-1.9, -6.21, 28.81], [-3.67, -7.66, 28.72], [-3.44, -10.77, 28.67], [-3.56, -9.25, 30.5], [-3.05, -0.56, 53.32], [-2.04, -2.81, 54.17], [-2.73, -3.79, 51.78], [-5.38, -3.85, 51.6], [-2.77, -0.16, 49.42], [-1.93, -2.66, 49.48], [-2.75, -3.82, 47.23], [-5.38, -3.86, 47.23], [-2.75, -0.14, 45.01], [-1.91, -2.63, 45.01], [-2.75, -3.82, 42.79], [-5.38, -3.86, 42.78], [-2.75, -0.14, 40.56], [-1.91, -2.63, 40.56], [-2.75, -3.82, 38.34], [-5.38, -3.86, 38.34], [-2.89, -0.21, 36.18], [-1.95, -2.66, 36.16], [-2.66, -3.62, 33.79], [-5.31, -3.9, 33.44], [-5.77, -11.67, 31.47], [-1.12, -1.95, 32.26], [-6.53, -5.46, 53.32], [-5.51, -7.71, 54.17], [-6.21, -8.69, 51.78], [-8.85, -8.74, 51.6], [-6.25, -5.06, 49.42], [-5.4, -7.55, 49.48], [-6.23, -8.71, 47.23], [-8.86, -8.75, 47.23], [-6.23, -5.04, 45.01], [-5.38, -7.53, 45.01], [-6.23, -8.71, 42.79], [-8.86, -8.75, 42.78], [-6.23, -5.04, 40.56], [-5.38, -7.53, 40.56], [-6.23, -8.71, 38.34], [-8.86, -8.75, 38.34], [-6.14, -4.88, 35.94], [-5.27, -7.33, 36.31], [-6.16, -8.68, 34.31], [-8.77, -8.65, 33.96], [-6.03, -5.41, 31.12], [-5.15, -7.8, 32.04], [-10.0, -10.35, 53.32], [-5.51, -0.37, 54.17], [-6.21, -1.34, 51.78], [-8.85, -1.4, 51.6], [-9.72, -9.96, 49.42], [-5.4, -0.21, 49.48], [-6.23, -1.37, 47.23], [-8.86, -1.41, 47.23], [-9.7, -9.94, 45.01], [-5.38, -0.18, 45.01], [-6.23, -1.37, 42.79], [-8.86, -1.41, 42.78], [-9.7, -9.94, 40.56], [-5.38, -0.18, 40.56], [-6.23, -1.37, 38.34], [-8.86, -1.41, 38.34], [-9.64, -9.99, 36.1], [-5.54, -0.32, 35.93], [-6.39, -1.47, 33.5], [-9.14, -1.5, 33.91], [-8.78, -9.61, 31.47], [-5.01, -0.03, 31.56], [-10.0, -3.01, 53.32], [-8.99, -5.26, 54.17], [-9.69, -6.24, 51.78], [-1.9, -6.29, 51.6], [-9.72, -2.61, 49.42], [-8.88, -5.1, 49.48], [-9.7, -6.26, 47.23], [-1.91, -6.3, 47.23], [-9.7, -2.59, 45.01], [-8.86, -5.08, 45.01], [-9.7, -6.26, 42.79], [-1.91, -6.3, 42.78], [-9.7, -2.59, 40.56], [-8.86, -5.08, 40.56], [-9.7, -6.26, 38.34], [-1.91, -6.3, 38.34], [-9.75, -2.66, 36.2], [-8.77, -5.08, 36.17], [-9.61, -6.15, 33.91], [-1.83, -6.16, 33.73], [-10.11, -3.27, 30.52], [-8.64, -5.16, 31.67], [-3.05, -7.91, 53.32], [-12.47, -10.16, 54.17], [-13.16, -11.14, 51.78], [-5.38, -11.19, 51.6], [-2.77, -7.51, 49.42], [-12.35, -10.0, 49.48], [-13.18, -11.16, 47.23], [-5.38, -11.2, 47.23], [-2.75, -7.49, 45.01], [-12.33, -9.98, 45.01], [-13.18, -11.16, 42.79], [-5.38, -11.2, 42.78], [-2.75, -7.49, 40.56], [-12.33, -9.98, 40.56], [-13.18, -11.16, 38.34], [-5.38, -11.2, 38.34], [-2.66, -7.38, 36.03], [-12.26, -9.86, 36.25], [-13.22, -11.15, 34.23], [-5.43, -11.16, 34.12], [-12.45, -7.47, 31.39], [-12.42, -10.96, 31.76]], "largest_force_eV_per_A": 0.075}, "notes_on_the_results": {"warnings": ["The slab of PtS carries a field, by which its levels are put 0.39 eV lower at the interface than in its middle. The values are less sure for that.", "Alone, the slab of PtS has states deep in its gap, as a face that isn't fully reconstructed does. Its bare levels, the dipole and the work may therefore be far from a real surface's, and so may the line-up where the crystals hardly bond.", "The joined cell has next to no gap in r²SCAN, so the offsets depend on how the states there are filled.", "The joined cell has rearranged, moving an atom of Al in AlSb by 1.4 Å, and another search could end elsewhere.", "The crystals have begun to react or mix, and the values include that. These atoms have lost at least half of their shortest bonds to their own crystal, and are bonded to the other: 1 Sb of AlSb (from Al to Pt)."]}, "run_times": ["structure search with the learned potential PET-MAD and D3 (278 atoms): 997 s on 16 vCPUs (AMD EPYC).", "r²SCAN+rVV10 potentials and edges of a bulk crystal in our DFT code, 2 runs (2 to 4 atoms): 8 s each on 16 vCPUs (AMD EPYC, Intel Xeon).", "HSE06 band edges of a bulk crystal in our DFT code, 2 runs (2 to 4 atoms): 8 to 15 s each on 16 vCPUs (AMD EPYC, Intel Xeon).", "r²SCAN+rVV10 relaxation of a slab in our DFT code, 6 runs (110 to 278 atoms): 84 to 3,700 s each on 16 vCPUs (AMD EPYC).", "r²SCAN+rVV10 single point of a slab in our DFT code, 5 runs (110 to 278 atoms): 64 to 465 s each on 16 vCPUs (AMD EPYC)."]}